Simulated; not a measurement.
{"material": "P6₃/mmc PdTe(10-10) on R-3m RbTmS₂(10-14)", "family": "metals on semiconductors and insulators", "design": {"substrate": "RbTmS2", "film": "PdTe", "fit": 1}, "method": "One abrupt interface between two stoichiometric slabs in vacuum, at 0 K, with the film strained to the substrate. Indices are on the axes of each space group's standard setting. Each crystal was relaxed beforehand in r²SCAN+rVV10 in VASP. The learned potential PET-MAD ranked its faces and endings, and with D3 chose the arrangement, and but for magnetic metals and some other magnets set the film's thinning and inner displacements and each slab's far face, which DFT holds as they are. r²SCAN+rVV10 in our DFT code (PAW, 480 eV, dipole correction) relaxed up to 6 Å on each side of the interface, and the same atoms of each slab alone, for up to three pairs of endings. The values are those of the pair with the highest work of separation less the cost of its two cuts, which is the potential's less what the bare slabs gain in DFT. Band edges are those of the unstrained bulk crystals in HSE06, plus any spin–orbit shift from r²SCAN in VASP, lined up by the atoms' potentials in each slab's middle, and followed to the interface along any field there.", "check_against_measurements": {"summary": "The barriers were compared with published measurements on 249 pairs, whatever face was measured and with a pair's two barriers related by its measured gap, and were 0.45 eV off for electrons and 0.53 for holes (root mean square), with the largest misses on wide gaps. Their differences between two substrates under one metal beat predicting none, though for electrons only narrowly without the gaps of over 5 eV, but those between two metals on one substrate didn't: they were 0.44 eV off against 0.38, though 70% of those measured at 0.2 eV or more had the right sign. The works were compared with those of 62 pairs, mostly from liquid drops on ceramics or glass and then raised by 28% (the median by which the solid metals' calculated surface energies exceed their liquids' measured surface tensions), and were 0.76 J/m² too high on average, most of all on nitrides, SiC and diamond, and their differences were worse than predicting none (1.04 against 0.54 J/m²). The dipole is unchecked. Where two metals' barriers were calculated to differ by 0.65 eV or more, the measured difference was typically a third of that, so a ranking of metals is the calculation's, and may not hold in real contacts. The 25 electron barriers that were calculated at 0.6 eV or less, with 1.5 eV or more for holes, were 0.5 eV too low on average. About a fifth of the library was added after this comparison: most of its magnets, ordered alloys and semimetals, every crystal of over 24 atoms, and those with Pr, Nd or a noble gas. Eleven electron barriers with those metals, seven of them Cr's, were then 0.77 eV off, or 0.43 without Cr on BN, which was 2.2 eV too low. Three more were stopped unfinished.", "properties": {"electron barrier": {"bar": "missed, with an error in a change of substrate of 0.63 eV, against a bar of 0.40 and 1.31 for predicting no change", "least_change_taken_as_resolved": "0.65 eV"}, "hole barrier": {"bar": "missed, with an error in a change of substrate of 0.80 eV, against a bar of 0.40 and 1.71 for predicting no change", "least_change_taken_as_resolved": "0.8 eV"}}, "failed": {"a barrier's change between two metals on one substrate": "an error of 0.44 eV, against a bar of 0.40 and 0.38 for predicting no change", "work of separation": "an error in a change of 1.04 J/m², against a bar of 0.45 and 0.54 for predicting no change"}}, "known_limit": "Against measurements of liquid metals on crystals with a gap, this method's works of separation did worse than predicting no change. They are those of ideal, clean faces, and can be many times the measured ones, above all on diamond, SiC and nitrides. Where our DFT code holds a lanthanide's 4f shell in the core, it uses pslibrary's PAW files with an added f projector. That projector was set by agreement with VASP, so a repeat in VASP isn't wholly independent.", "warnings": ["The 4f electrons of Tm are held in the core, as for a trivalent atom, by pslibrary's PAW files with an added f projector that was set by agreement with VASP.", "Nothing tests how far the two crystals would react in time, or whether this interface could be grown. Other faces, endings or oxygen contents can give very different values."], "substrate": {"formula": "RbTmS2", "space_group": "R-3m", "lattice_lengths_A": [3.982, 3.982, 22.815], "face": "(10-14)", "cells_in_the_ending": 1, "outer_planes_before_relaxing": "RbTmS, S at 0.5 Å, RbTmS at 3.1 Å", "on_the_relaxed_bare_face": "each element's outermost atom lies at a depth of 0.0 Å for Rb, 0.1 Å for S and 0.5 Å for Tm", "hse06_gap_eV": 3.18, "r2scan_rvv10_gap_without_spin_orbit_coupling_eV": 2.65, "spin_orbit_coupling_included": true, "bare_ionisation_energy_eV": 5.11, "bare_electron_affinity_eV": 1.93}, "film": {"formula": "PdTe", "space_group": "P6_3/mmc", "lattice_lengths_A": [4.17, 4.17, 5.708], "face": "(10-10)", "cells_in_the_ending": 1, "outer_planes_before_relaxing": "Te, Pd₂ at 1.2 Å, Te at 2.4 Å", "on_the_relaxed_bare_face": "each element's outermost atom lies at a depth of 0.0 Å for Te and 1.2 Å for Pd", "note": "The lattice lengths are the unstrained crystal's, and the bare levels the strained film's.", "bare_work_function_eV": 4.98}, "fit": "3 cells of PdTe(10-10) on 2 of RbTmS₂(10-14), with [1-210] along [1-210], in 70.8 Å² and 104 atoms; the film is strained by +3.8% and −4.5% in the plane and +1.2% along its normal", "values": {"electron_barrier_eV": 2.4, "hole_barrier_eV": 0.79, "work_of_separation_J_per_m2": 0.35, "shortest_distance_across_A": 3.43, "interface_dipole_eV": 0.65}, "standard_errors": {}, "definitions": {"electron_barrier_eV": "The substrate's conduction edge less the Fermi level.", "hole_barrier_eV": "The Fermi level less the substrate's valence edge.", "work_of_separation_J_per_m2": "The energy to part the interface into two relaxed slabs, with the film still strained.", "shortest_distance_across_A": "The shortest distance between an atom of the substrate and one of the film.", "interface_dipole_eV": "How far joining raises the film's levels against the substrate's, from where a common vacuum level puts them."}, "search": ["the learned potential PET-MAD, with D3's dispersion, relaxed 32 placings, and has a work of separation of 0.38 J/m² for this one", "RbTmS₂ ends, before relaxing and in one cell of its face, in RbTmS, S at 0.5 Å, RbTmS at 3.1 Å", "PdTe ends, before relaxing and in one cell of its face, in Te, Pd₂ at 1.2 Å, Te at 2.4 Å", "the potential has no spin, and was given Y in place of Tm"], "other_endings": [], "bonding": "shortest distance across 3.43 Å (Te–Rb, the film's atom first); contacts within 1.17 times their covalent radii and 0.7 Å of both atoms' shortest: Te–Rb 4.2 per nm² at 3.43–3.99 Å, Te–Tm 2.8 per nm² at 3.47–3.56 Å", "structure": {"cell_A": [[3.982, 0.0, 0.0], [0.0, 17.773, 0.0], [0.0, 0.0, 48.0]], "symbols": "S Rb Tm S S Rb Tm S S Rb Tm S S Rb Tm S S Rb Tm S S Rb Tm S S Rb Tm S S Rb Tm S S Rb Tm S S Rb Tm S S Rb Tm S S Rb Tm S S Rb Tm S S Rb Tm S Te Pd Pd Te Te Pd Pd Te Te Pd Pd Te Te Pd Pd Te Te Pd Pd Te Te Pd Pd Te Te Pd Pd Te Te Pd Pd Te Te Pd Pd Te Te Pd Pd Te Te Pd Pd Te Te Pd Pd Te", "substrate_atoms": 56, "positions_from_the_learned_potential_A": [[1.99, 0.66, 6.74], [0.0, 6.9, 6.68], [0.0, 2.4, 7.19], [1.99, 4.31, 7.17], [3.98, 2.48, 9.83], [1.99, 8.77, 9.93], [1.99, 4.4, 9.94], [3.98, 6.24, 10.15], [1.99, 4.36, 12.73], [3.98, 1.75, 12.96], [3.98, 6.19, 12.96], [1.99, 8.03, 13.19], [3.98, 6.14, 15.68], [1.99, 3.53, 15.91], [1.99, 7.98, 15.91], [0.0, 0.93, 16.14], [1.99, 7.92, 18.63], [3.98, 5.32, 18.86], [3.98, 0.88, 18.86], [1.99, 2.71, 19.09], [0.01, 0.82, 21.63], [1.99, 7.2, 21.89], [1.99, 2.69, 21.89], [0.0, 4.58, 22.01], [2.0, 2.76, 24.63], [3.97, 0.09, 24.86], [0.01, 4.66, 24.72], [2.0, 6.44, 24.98], [1.99, 9.55, 6.74], [0.0, 15.79, 6.68], [0.0, 11.28, 7.19], [1.99, 13.2, 7.17], [3.98, 11.37, 9.83], [1.99, 17.65, 9.93], [1.99, 13.29, 9.94], [3.98, 15.13, 10.15], [1.99, 13.24, 12.73], [3.98, 10.64, 12.96], [3.98, 15.08, 12.96], [1.99, 16.92, 13.19], [3.98, 15.03, 15.68], [1.99, 12.42, 15.91], [1.99, 16.86, 15.91], [0.0, 9.82, 16.14], [1.99, 16.81, 18.63], [3.98, 14.21, 18.86], [3.98, 9.76, 18.86], [1.99, 11.6, 19.09], [0.01, 9.69, 21.62], [2.01, 16.0, 21.92], [1.99, 11.53, 21.9], [0.01, 13.43, 22.04], [2.0, 11.53, 24.61], [0.01, 9.05, 25.5], [0.01, 13.43, 24.77], [2.0, 15.19, 25.09], [2.02, 8.95, 41.32], [0.03, 10.39, 40.07], [0.03, 7.5, 40.07], [2.02, 5.99, 39.01], [0.02, 8.95, 37.67], [2.01, 10.45, 36.49], [2.01, 7.46, 36.49], [0.02, 6.0, 35.26], [2.01, 8.96, 34.08], [0.02, 10.4, 32.8], [0.02, 7.51, 32.84], [2.01, 6.07, 31.62], [0.03, 8.95, 30.19], [2.02, 10.47, 29.08], [2.02, 7.4, 29.12], [0.03, 5.85, 27.91], [2.02, 3.02, 41.32], [0.03, 4.46, 40.07], [0.03, 1.58, 40.07], [2.02, 0.06, 39.01], [0.02, 3.03, 37.67], [2.01, 4.53, 36.49], [2.01, 1.54, 36.49], [0.02, 0.07, 35.26], [2.01, 3.04, 34.08], [0.02, 4.54, 32.82], [0.02, 1.58, 32.89], [2.01, 0.06, 31.76], [0.03, 3.09, 30.39], [2.02, 4.53, 29.24], [2.02, 1.53, 29.42], [0.03, 0.07, 28.26], [2.02, 14.87, 41.32], [0.03, 16.31, 40.07], [0.03, 13.43, 40.07], [2.02, 11.91, 39.01], [0.02, 14.88, 37.67], [2.01, 16.38, 36.49], [2.01, 13.39, 36.49], [0.02, 11.92, 35.26], [2.01, 14.88, 34.08], [0.02, 16.32, 32.88], [0.02, 13.36, 32.82], [2.01, 11.85, 31.6], [0.03, 14.79, 30.37], [2.02, 16.35, 29.4], [2.02, 13.37, 29.2], [0.03, 12.02, 27.89]], "relaxed_positions_A": [[1.99, 0.66, 6.74], [0.0, 6.9, 6.68], [0.0, 2.4, 7.19], [1.99, 4.31, 7.17], [3.98, 2.48, 9.83], [1.99, 8.77, 9.93], [1.99, 4.4, 9.94], [3.98, 6.24, 10.15], [1.99, 4.36, 12.73], [3.98, 1.75, 12.96], [3.98, 6.19, 12.96], [1.99, 8.03, 13.19], [3.98, 6.14, 15.68], [1.99, 3.53, 15.91], [1.99, 7.98, 15.91], [0.0, 0.93, 16.14], [1.99, 7.92, 18.63], [3.98, 5.32, 18.86], [3.98, 0.88, 18.86], [1.99, 2.71, 19.09], [0.0, 0.84, 21.59], [1.99, 7.2, 21.87], [1.99, 2.66, 21.82], [0.0, 4.53, 21.99], [1.99, 2.71, 24.56], [3.98, 0.03, 24.78], [0.0, 4.54, 24.59], [1.99, 6.3, 24.99], [1.99, 9.55, 6.74], [0.0, 15.79, 6.68], [0.0, 11.28, 7.19], [1.99, 13.2, 7.17], [3.98, 11.37, 9.83], [1.99, 17.65, 9.93], [1.99, 13.29, 9.94], [3.98, 15.13, 10.15], [1.99, 13.24, 12.73], [3.98, 10.64, 12.96], [3.98, 15.08, 12.96], [1.99, 16.92, 13.19], [3.98, 15.03, 15.68], [1.99, 12.42, 15.91], [1.99, 16.86, 15.91], [0.0, 9.82, 16.14], [1.99, 16.81, 18.63], [3.98, 14.21, 18.86], [3.98, 9.76, 18.86], [1.99, 11.6, 19.09], [0.0, 9.72, 21.6], [2.0, 15.99, 21.86], [1.99, 11.52, 21.84], [0.0, 13.39, 22.02], [1.99, 11.52, 24.54], [0.0, 9.02, 25.36], [0.0, 13.39, 24.66], [1.99, 15.1, 25.08], [2.02, 8.94, 41.24], [0.03, 10.38, 39.99], [0.03, 7.5, 39.99], [2.02, 5.98, 38.93], [0.02, 8.95, 37.59], [2.01, 10.44, 36.41], [2.01, 7.45, 36.41], [0.02, 5.99, 35.18], [2.01, 8.95, 34.0], [0.02, 10.41, 32.74], [0.02, 7.5, 32.74], [2.01, 6.07, 31.55], [0.02, 8.99, 30.14], [2.02, 10.46, 29.02], [2.02, 7.45, 29.07], [0.03, 5.92, 27.87], [2.02, 3.01, 41.24], [0.03, 4.46, 39.99], [0.03, 1.57, 39.99], [2.02, 0.05, 38.93], [0.02, 3.02, 37.59], [2.01, 4.52, 36.41], [2.01, 1.53, 36.41], [0.02, 0.07, 35.18], [2.01, 3.03, 34.0], [0.02, 4.54, 32.73], [0.02, 1.58, 32.78], [2.01, 0.05, 31.68], [0.03, 3.1, 30.31], [2.02, 4.56, 29.16], [2.02, 1.56, 29.35], [0.03, 0.1, 28.2], [2.02, 14.86, 41.24], [0.03, 16.31, 39.99], [0.03, 13.42, 39.99], [2.02, 11.9, 38.93], [0.02, 14.87, 37.59], [2.01, 16.37, 36.41], [2.01, 13.38, 36.41], [0.02, 11.91, 35.18], [2.01, 14.88, 34.0], [0.02, 16.32, 32.78], [0.02, 13.37, 32.73], [2.01, 11.86, 31.55], [0.03, 14.79, 30.28], [2.02, 16.36, 29.33], [2.02, 13.36, 29.12], [0.02, 11.98, 27.83]], "largest_force_eV_per_A": 0.048}, "run_times": ["structure search with the learned potential PET-MAD and D3 (104 atoms): 99 s on 16 vCPUs (Intel Xeon).", "r²SCAN+rVV10 potentials and edges of a bulk crystal in our DFT code (4 atoms): 6 s on 16 vCPUs (AMD EPYC).", "HSE06 band edges of a bulk crystal in our DFT code (4 atoms): 45 s on 16 vCPUs (AMD EPYC).", "r²SCAN+rVV10 relaxation of a slab in our DFT code, 3 runs (48 to 104 atoms): 69 to 533 s each on 16 vCPUs (AMD EPYC).", "r²SCAN+rVV10 single point of a slab in our DFT code, 3 runs (48 to 104 atoms): 38 to 250 s each on 16 vCPUs (AMD EPYC)."]}